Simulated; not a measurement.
{"series": "Thermal ALD on D0₂₃-ZrAl₃(110) from Zr(CH3O)(MeCp)2(CH3)", "what_changes": "the co-reactant", "about": "These values are gathered from the members' own records, and the series may have further members that aren't given here. A pair of members is compared in the methods that have both. The methods disagree on it if two put it in opposite orders, each by more than any stated margin, and it's otherwise too close to tell if one is within that margin. Signs are counted likewise. A percentage is null where the mean size is within the margin. Agreement between methods doesn't show that they're right.", "quantities": [{"quantity": "the width of the film's window of self-limited growth up to 400 °C, in K (25 for each temperature in it)", "methods_and_checks": ["Our own mean-field simulations of thermal ALD on one face of the film, every 25 °C from 50 to 650 °C, with rate constants from plane-wave DFT: rev-vdW-DF2's structures and vibrations, and each functional's single points. Doses are 10 Pa of the precursor for 2 s and 100 Pa of each co-reactant for 10 s. optB88-vdW is close kin to rev-vdW-DF2, and RPBE has no dispersion, which can give a molecule a false barrier to landing. The model has only the film's own surface and buries free carbon only where a quantity says so, so it can miss the decomposition that ends a real window. It assumes that by-products never return, so that an uphill cycle can run, that a dose of Si or B limits itself, and that just one layer of a compound film can react in a cycle, and mixes freely. It also assumes that H and a co-reactant's own species don't crowd the precursor's, though in DFT's layers they do. Many windows rest on that, so a note gives rev-vdW-DF2's value with shared crowding where it differs. Each cycle has its own list of steps, whose choice can change a carbon-bearing precursor's growth hundreds of times, and decide whether there is any. A full layer can jam, since a step's products need their whole size in it, which can give a false lack of growth. Growth can be very sensitive to those sizes: making one residue 7% smaller cut one cycle's a hundredfold, and giving fragments that differ only in H their own sizes, in place of one, moved some onsets by over 200 K, in several functionals alike. Growth counts as the film's where it's near its composition, the precursor doesn't go on depositing with its residues, and no one foreign solid stays favoured, with over one atom a nm² of its foreign elements on the face, through all the doses (in unlimited growth, the precursor's) of the last cycle, or of most of the last ones where they swing. One usually is after some dose, so a real film may be impure. Growth doesn't count as self-limited where a longer dose of the precursor, or of a co-reactant with Al or Zn, was found to raise the deposit steeply, to several layers. All four functionals put every checked deposition from a halide, a carbonyl or RuO4 too far uphill, by about half of its enthalpy's mean size, so a lack of growth, or etching, may be false even where they agree. This model missed our pass mark against published processes (70% of each outcome right, and temperatures within 50 K, better than guessing their median and 75% in order). So did an earlier version, whose cases guided its changes. It ran at its own doses, on flat faces, and is fitted to no case, but wasn't built blind to any. Growth counted, self-limited or not, at any temperature that the paper tried, unless one foreign solid stayed favoured. The figures are rev-vdW-DF2's. Its new cases are too few for a pass. Of 6 processes that grew the metal, it grew it in 3, but all of those are just old cases with one more dose. In 6 that grew an oxide or a nitride, it grew no metal, but nothing else either. For 7 precursors, its temperatures of decomposition were a mean 219 K from the published ones (42% of the absolute temperature; +162 K with its sign), or 120 K (23%; +40 K) if their carbon can become graphite, against 85 K for guessing their median. Many of the published ones are only upper bounds, and one is disputed. On the old cases, which are no test of the changes, it grew the metal in 19 of the 24 that did (RPBE in 4, and rev-vdW-DF2 in 2 if every adsorbate crowds every other), and wrongly in 3 of the 11 that didn't. It was off by 78 K (16%; +58 K) in 18 lowest reported temperatures of growth, against 47 K for guessing, and by 267 K (50%; +255 K) in 8 of decomposition, or 126 K (24%; +37 K) with graphite, against 86 K. Temperatures outside 50 to 650 °C count as those ends, and without graphite 9 of the 15 precursors didn't decompose below 650 °C. Most of the processes that grew the metal burn the ligands of Ru, Rh or Ir, and none confirms the model's growth from a chloride, or of a silicide or an aluminide. The model also missed our pass mark on published processes for Co, Cu, Ni, Pt, W and four nitrides, with no silicide or aluminide among them. They were listed beforehand, but the model was then changed after runs on closely related cycles, and a few weren't calculated. In rev-vdW-DF2 it grew the metal in 13 of 15 that did (7 if every adsorbate crowds every other, and 4 in RPBE), though two of those were only a Cu precursor's own decomposition. The count stayed at 13 until more of nitrogen's steps were added, which made it 14, but that came after these results had been seen, so the gain is no test. It grew the metal in just 2 of 12 more that had been set aside as poorer tests. It grew a conducting nitride in 2 of 10 that did, and only from 450 °C. Of 28 that gave an oxide, another nitride or nothing, it wrongly grew the conductor in 11 (4 with that crowding), and nothing in 14. With O₂ or O₃ as the only co-reactant, all 12 processes of Co, Cu, Ni and W really gave oxides, but it gave the metal in 7. It was off by a mean 122 K (23% of the absolute temperature; +89 K with its sign) in 11 lowest reported temperatures of growth, most of all on the nitrides, against 79 K for guessing their median. In 11 temperatures of decomposition, many only bounds and none on Cu or Ni, it was off by 264 K (51%; +264 K), or 135 K (26%; +84 K) with graphite, against 66 K. Those figures count as 650 °C the 2 that didn't grow below that, and the 7 that didn't decompose (1 with graphite)."], "members": [{"member": "Al(C2H5)3", "note": "The precursor's carbon has no sink in the model's main runs, so any that stays shuts the face, and limits the growth by assumption. A lack of deposition by the precursor alone, or a window's upper end, is therefore no sign that it's stable. In the other limit, if its carbon can also become graphite with no barrier, which may be too easy, the precursor alone still stops up to 650 °C in rev-vdW-DF2. Other residues, or fragments that don't reach bare C, can still shut the face, so that is no sign of stability either.", "rev-vdW-DF2": 0.0, "r²SCAN+rVV10": 0.0, "optB88-vdW": 0.0, "RPBE": 0.0}, {"member": "Al(CH3)2Cl and then H2", "note": "The precursor's carbon has no sink in the model's main runs, so any that stays shuts the face, and limits the growth by assumption. A lack of deposition by the precursor alone, or a window's upper end, is therefore no sign that it's stable. In the other limit, if its carbon can also become graphite with no barrier, which may be too easy, the precursor alone still stops up to 650 °C in rev-vdW-DF2. Other residues, or fragments that don't reach bare C, can still shut the face, so that is no sign of stability either. Up to 400 °C the film is etched as ZrCl4 in only some functionals (350 to 400 °C in optB88-vdW), so that may be their error.", "rev-vdW-DF2": 0.0, "r²SCAN+rVV10": 0.0, "optB88-vdW": 0.0, "RPBE": 0.0}, {"member": "Al(CH3)3", "note": "The precursor's carbon has no sink in the model's main runs, so any that stays shuts the face, and limits the growth by assumption. A lack of deposition by the precursor alone, or a window's upper end, is therefore no sign that it's stable. In the other limit, if its carbon can also become graphite with no barrier, which may be too easy, the precursor alone still stops up to 650 °C in rev-vdW-DF2. Other residues, or fragments that don't reach bare C, can still shut the face, so that is no sign of stability either.", "rev-vdW-DF2": 0.0, "r²SCAN+rVV10": 0.0, "optB88-vdW": 0.0, "RPBE": 0.0}, {"member": "Al(CH3)3 and then H2", "note": "The precursor's carbon has no sink in the model's main runs, so any that stays shuts the face, and limits the growth by assumption. A lack of deposition by the precursor alone, or a window's upper end, is therefore no sign that it's stable. In the other limit, if its carbon can also become graphite with no barrier, which may be too easy, the precursor alone still stops up to 650 °C in rev-vdW-DF2. Other residues, or fragments that don't reach bare C, can still shut the face, so that is no sign of stability either.", "rev-vdW-DF2": 0.0, "r²SCAN+rVV10": 0.0, "optB88-vdW": 0.0, "RPBE": 0.0}, {"member": "Al(CH3CH(CH2)CH3)3", "note": "The precursor's carbon has no sink in the model's main runs, so any that stays shuts the face, and limits the growth by assumption. A lack of deposition by the precursor alone, or a window's upper end, is therefore no sign that it's stable. In the other limit, if its carbon can also become graphite with no barrier, which may be too easy, the precursor alone still stops up to 650 °C in rev-vdW-DF2. Other residues, or fragments that don't reach bare C, can still shut the face, so that is no sign of stability either.", "rev-vdW-DF2": 0.0, "r²SCAN+rVV10": 0.0, "optB88-vdW": 0.0, "RPBE": 0.0}, {"member": "Al(N(CH3)2)3 and then H2", "note": "The precursor's carbon has no sink in the model's main runs, so any that stays shuts the face, and limits the growth by assumption. A lack of deposition by the precursor alone, or a window's upper end, is therefore no sign that it's stable. In the other limit, if its carbon can also become graphite with no barrier, which may be too easy, the precursor alone still stops up to 650 °C in rev-vdW-DF2. Other residues, or fragments that don't reach bare C, can still shut the face, so that is no sign of stability either. Near or below the simulated amounts of N*, DFT's layers rebuild the face or react, so their saturation is unsure, and a real face may go on reacting.", "rev-vdW-DF2": 0.0, "r²SCAN+rVV10": 0.0, "optB88-vdW": 0.0, "RPBE": 0.0}, {"member": "AlCl3 and then H2", "note": "The precursor's carbon has no sink in the model's main runs, so any that stays shuts the face, and limits the growth by assumption. A lack of deposition by the precursor alone, or a window's upper end, is therefore no sign that it's stable. In the other limit, if its carbon can also become graphite with no barrier, which may be too easy, the precursor alone still stops up to 650 °C in rev-vdW-DF2. Other residues, or fragments that don't reach bare C, can still shut the face, so that is no sign of stability either. In rev-vdW-DF2 at 325 to 400 °C a dose converts or removes nearly all of the main solid in the one layer within reach, so with a deeper reach it might go on.", "rev-vdW-DF2": 0.0, "r²SCAN+rVV10": 0.0, "optB88-vdW": 0.0, "RPBE": 0.0}, {"member": "AlH3(N(CH3)3)", "note": "The precursor's carbon has no sink in the model's main runs, so any that stays shuts the face, and limits the growth by assumption. A lack of deposition by the precursor alone, or a window's upper end, is therefore no sign that it's stable. In the other limit, if its carbon can also become graphite with no barrier, which may be too easy, the precursor alone still stops up to 650 °C in rev-vdW-DF2. Other residues, or fragments that don't reach bare C, can still shut the face, so that is no sign of stability either.", "rev-vdW-DF2": 0.0, "r²SCAN+rVV10": 0.0, "optB88-vdW": 0.0, "RPBE": 0.0}, {"member": "AlI3 and then H2", "note": "The precursor's carbon has no sink in the model's main runs, so any that stays shuts the face, and limits the growth by assumption. A lack of deposition by the precursor alone, or a window's upper end, is therefore no sign that it's stable. In the other limit, if its carbon can also become graphite with no barrier, which may be too easy, the precursor alone still stops up to 650 °C in rev-vdW-DF2. Other residues, or fragments that don't reach bare C, can still shut the face, so that is no sign of stability either. In rev-vdW-DF2 at 350 to 400 °C a dose converts or removes nearly all of the main solid in the one layer within reach, so with a deeper reach it might go on. Near or below the simulated amounts of I*, DFT's layers rebuild the face or react, so their saturation is unsure, and a real face may go on reacting.", "rev-vdW-DF2": 0.0, "r²SCAN+rVV10": 0.0, "optB88-vdW": 0.0, "RPBE": 0.0}], "agreement": {"margin": 25.0, "all methods but RPBE": {"on_each_member's_sign": {"agree": 0, "disagree": 0, "too_close_to_tell": 9}, "on_each_pair's_order": {"agree": 0, "disagree": 0, "too_close_to_tell": 36}}, "all methods": {"on_each_member's_sign": {"agree": 0, "disagree": 0, "too_close_to_tell": 9}, "on_each_pair's_order": {"agree": 0, "disagree": 0, "too_close_to_tell": 36}}, "r²SCAN+rVV10 against rev-vdW-DF2": {"on_each_member's_sign": {"agree": 0, "disagree": 0, "too_close_to_tell": 9}, "on_each_pair's_order": {"agree": 0, "disagree": 0, "too_close_to_tell": 36}, "mean_difference": 0.0, "mean_absolute_difference_as_percent_of_the_mean_size": null, "mean_absolute_difference_in_changes_between_members_as_percent_of_their_mean_size": null}, "optB88-vdW against rev-vdW-DF2": {"on_each_member's_sign": {"agree": 0, "disagree": 0, "too_close_to_tell": 9}, "on_each_pair's_order": {"agree": 0, "disagree": 0, "too_close_to_tell": 36}, "mean_difference": 0.0, "mean_absolute_difference_as_percent_of_the_mean_size": null, "mean_absolute_difference_in_changes_between_members_as_percent_of_their_mean_size": null}, "RPBE against rev-vdW-DF2": {"on_each_member's_sign": {"agree": 0, "disagree": 0, "too_close_to_tell": 9}, "on_each_pair's_order": {"agree": 0, "disagree": 0, "too_close_to_tell": 36}, "mean_difference": 0.0, "mean_absolute_difference_as_percent_of_the_mean_size": null, "mean_absolute_difference_in_changes_between_members_as_percent_of_their_mean_size": null}}}]}